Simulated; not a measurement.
{"series": "Wet etching by H₂O₂ with NH₃, as an oxidant, with 3 further water molecules: Si–SiH₃, with OH or F on the centre", "what_changes": "the number of F groups on the centre", "about": "These values are gathered from the members' own records, and the series may have further members that aren't given here. A pair of members is compared in the methods that have both. The methods disagree on it if two put it in opposite orders, each by more than any stated margin, and it's otherwise too close to tell if one is within that margin. Signs are counted likewise. A percentage is null where the mean size is within the margin. Agreement between methods doesn't show that they're right.", "quantities": [{"quantity": "the free-energy barrier at 25 °C, in kJ/mol, as the largest rise from the separate reactants, their complex or an intermediate", "methods_and_checks": ["Each cluster is a free molecule, whose name gives the bond that breaks after a dash, or as atoms 1 and 2 of its SMILES, and one step's rate isn't a film's etch rate. The functionals' values are def2-TZVPD single points by PySCF 2.15.1, in SMD water unless another continuum is named, on B3LYP-D4's structures, which a learned potential proposed, and with B3LYP-D4's vibrations. Any CCSD(T) is Psi4 1.11's DLPNO, with MP2's correction to the basis limit and ωB97M-V's solvation. The separate reactants are the cluster alone, and the etchant with its waters, each at 1 mol/L but for water, which is pure. Every method's barrier is along the path whose top is the lowest found by ωB97M-V, though it may start from a minimum beside that path, and every method's highest free energy is on that same path, which needn't be the lowest by the other methods. These calculations missed their check against measurements. ωB97M-V's barriers are 13 kJ/mol (17%) off on average for molecules in water, and order 49 of 53 clearly different pairs rightly, but its differences are about as far off as the measured ones are large. Against films' etch rates it's 27 kJ/mol (30%) off for Si, Ge and their compounds, and 44 (54%) too low for metals' oxides. It orders only 24 of 35 clear pairs of films rightly, and wrongly makes nitride faster than silica in dilute HF, and Ge slower than Si in H₂O₂.", "In our oxidations by peroxides, ωB97M-V is on average 14 kJ/mol (about 12% of the barrier) above CCSD(T) at 100 highest saddles whose O–O is over 1.7 Å, by up to 49, but on average level with it at 292 shorter ones. So a barrier with a long O–O is probably too high, and its choice between two mechanisms with unlike O–O lengths is unreliable.", "The products' complex is the lowest oxidised form that was found, which may lie further steps beyond the last saddle.", "The etchant's parts start together, and the cost of bringing them together from a dilute bath is left out."], "members": [{"member": "Si(OH)₃–SiH₃", "note": "Oxidation in several steps. Its zero leaves out the coming together of NH₃ and H₂O₂ from a dilute bath, whose free energy is +3 kJ/mol by ωB97M-V at 1 mol/L, from three waters round each.", "ωB97M-V": 55.9, "PBE0-D3(BJ)": 49.5, "r²SCAN-D4": 41.0, "LC-ωPBE-D3(BJ)": 77.9, "ωB97M-V in C-PCM": 55.0}, {"member": "SiF₃–SiH₃", "note": "Oxidation in several steps. Its zero leaves out the coming together of NH₃ and H₂O₂ from a dilute bath, whose free energy is +3 kJ/mol by ωB97M-V at 1 mol/L, from three waters round each. Its record lists a doubt.", "ωB97M-V": 37.7, "PBE0-D3(BJ)": 36.2, "r²SCAN-D4": 29.5, "LC-ωPBE-D3(BJ)": 56.0, "CCSD(T)": 40.9, "ωB97M-V in C-PCM": 37.7}], "agreement": {"margin": 4.0, "all methods": {"on_each_member's_sign": {"agree": 2, "disagree": 0}, "on_each_pair's_order": {"agree": 1, "disagree": 0}}, "PBE0-D3(BJ) against ωB97M-V": {"on_each_member's_sign": {"agree": 2, "disagree": 0}, "on_each_pair's_order": {"agree": 1, "disagree": 0}, "mean_difference": -3.95, "mean_absolute_difference_as_percent_of_the_mean_size": 8.4, "mean_absolute_difference_in_changes_between_members_as_percent_of_their_mean_size": 26.9}, "r²SCAN-D4 against ωB97M-V": {"on_each_member's_sign": {"agree": 2, "disagree": 0}, "on_each_pair's_order": {"agree": 1, "disagree": 0}, "mean_difference": -11.6, "mean_absolute_difference_as_percent_of_the_mean_size": 24.7, "mean_absolute_difference_in_changes_between_members_as_percent_of_their_mean_size": 36.8}, "LC-ωPBE-D3(BJ) against ωB97M-V": {"on_each_member's_sign": {"agree": 2, "disagree": 0}, "on_each_pair's_order": {"agree": 1, "disagree": 0}, "mean_difference": 20.2, "mean_absolute_difference_as_percent_of_the_mean_size": 43.1, "mean_absolute_difference_in_changes_between_members_as_percent_of_their_mean_size": 20.3}, "ωB97M-V in C-PCM against ωB97M-V": {"on_each_member's_sign": {"agree": 2, "disagree": 0}, "on_each_pair's_order": {"agree": 1, "disagree": 0}, "mean_difference": -0.45, "mean_absolute_difference_as_percent_of_the_mean_size": 1.0, "mean_absolute_difference_in_changes_between_members_as_percent_of_their_mean_size": 4.9}}}, {"quantity": "the path's highest free energy above the separate reactants at 25 °C, in kJ/mol", "methods_and_checks": ["Each cluster is a free molecule, whose name gives the bond that breaks after a dash, or as atoms 1 and 2 of its SMILES, and one step's rate isn't a film's etch rate. The functionals' values are def2-TZVPD single points by PySCF 2.15.1, in SMD water unless another continuum is named, on B3LYP-D4's structures, which a learned potential proposed, and with B3LYP-D4's vibrations. Any CCSD(T) is Psi4 1.11's DLPNO, with MP2's correction to the basis limit and ωB97M-V's solvation. The separate reactants are the cluster alone, and the etchant with its waters, each at 1 mol/L but for water, which is pure. Every method's barrier is along the path whose top is the lowest found by ωB97M-V, though it may start from a minimum beside that path, and every method's highest free energy is on that same path, which needn't be the lowest by the other methods. These calculations missed their check against measurements. ωB97M-V's barriers are 13 kJ/mol (17%) off on average for molecules in water, and order 49 of 53 clearly different pairs rightly, but its differences are about as far off as the measured ones are large. Against films' etch rates it's 27 kJ/mol (30%) off for Si, Ge and their compounds, and 44 (54%) too low for metals' oxides. It orders only 24 of 35 clear pairs of films rightly, and wrongly makes nitride faster than silica in dilute HF, and Ge slower than Si in H₂O₂.", "In our oxidations by peroxides, ωB97M-V is on average 14 kJ/mol (about 12% of the barrier) above CCSD(T) at 100 highest saddles whose O–O is over 1.7 Å, by up to 49, but on average level with it at 292 shorter ones. So a barrier with a long O–O is probably too high, and its choice between two mechanisms with unlike O–O lengths is unreliable.", "The products' complex is the lowest oxidised form that was found, which may lie further steps beyond the last saddle.", "The etchant's parts start together, and the cost of bringing them together from a dilute bath is left out."], "members": [{"member": "Si(OH)₃–SiH₃", "ωB97M-V": 55.9, "PBE0-D3(BJ)": 49.5, "r²SCAN-D4": 41.0, "LC-ωPBE-D3(BJ)": 77.9, "ωB97M-V in C-PCM": 55.0}, {"member": "SiF₃–SiH₃", "ωB97M-V": 33.1, "PBE0-D3(BJ)": 36.2, "r²SCAN-D4": 29.5, "LC-ωPBE-D3(BJ)": 39.7, "CCSD(T)": 40.9, "ωB97M-V in C-PCM": 37.7}], "agreement": {"margin": 4.0, "all methods": {"on_each_member's_sign": {"agree": 2, "disagree": 0}, "on_each_pair's_order": {"agree": 1, "disagree": 0}}, "PBE0-D3(BJ) against ωB97M-V": {"on_each_member's_sign": {"agree": 2, "disagree": 0}, "on_each_pair's_order": {"agree": 1, "disagree": 0}, "mean_difference": -1.65, "mean_absolute_difference_as_percent_of_the_mean_size": 10.7, "mean_absolute_difference_in_changes_between_members_as_percent_of_their_mean_size": 41.7}, "r²SCAN-D4 against ωB97M-V": {"on_each_member's_sign": {"agree": 2, "disagree": 0}, "on_each_pair's_order": {"agree": 1, "disagree": 0}, "mean_difference": -9.25, "mean_absolute_difference_as_percent_of_the_mean_size": 20.8, "mean_absolute_difference_in_changes_between_members_as_percent_of_their_mean_size": 49.6}, "LC-ωPBE-D3(BJ) against ωB97M-V": {"on_each_member's_sign": {"agree": 2, "disagree": 0}, "on_each_pair's_order": {"agree": 1, "disagree": 0}, "mean_difference": 14.3, "mean_absolute_difference_as_percent_of_the_mean_size": 32.1, "mean_absolute_difference_in_changes_between_members_as_percent_of_their_mean_size": 67.5}, "ωB97M-V in C-PCM against ωB97M-V": {"on_each_member's_sign": {"agree": 2, "disagree": 0}, "on_each_pair's_order": {"agree": 1, "disagree": 0}, "mean_difference": 1.85, "mean_absolute_difference_as_percent_of_the_mean_size": 6.2, "mean_absolute_difference_in_changes_between_members_as_percent_of_their_mean_size": 24.1}}}]}